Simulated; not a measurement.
{"title": "A radical breaks one of a surface atom's bonds (the etchant: Br; the surface: Si(110), with one H on each top Si atom; the site: 1; the bond: to *SiH (a chain bond); the atom's end groups: Br; the atom's bonds to the solid: 3; the atom that the radical attacks: the reacting one)", "sort": "a radical breaks one of a surface atom's bonds", "series": [{"series": "A radical breaks one of a surface atom's bonds (the etchant: Br; the surface: Si(110), with one H on each top Si atom; the site: 1; the atom's end groups: Br; the atom's bonds to the solid: 3; the atom that the radical attacks: the reacting one; the kind of bond: one to the solid)", "what_changes": "the bond", "here": "to *SiH (a chain bond)"}, {"series": "A radical breaks one of a surface atom's bonds (the etchant: Br; the atom's end groups: Br; the atom's bonds to the solid: 3; the atom that the radical attacks: the reacting one; the kind of bond: one to the solid)", "what_changes": "the surface and its site, and where an atom has unlike bonds the one that breaks", "here": "Si(110), with one H on each top Si atom; site 1; (*Si)(*SiH)₂SiBr; bond to *SiH (a chain bond)"}, {"series": "A radical breaks one of a surface atom's bonds (the etchant: Br; the surface: Si(110), with one H on each top Si atom; the site: 1; the atom's end groups at first: Br; the atom that the radical attacks: the reacting one; the kind of bond: one to the solid; the earlier steps' gas: HBr)", "what_changes": "the number of earlier steps on that atom, and where an atom has unlike bonds the one that breaks", "here": "0, (*Si)(*SiH)₂SiBr, bond to *SiH (a chain bond)"}, {"series": "A radical breaks one of a surface atom's bonds (the etchant: X; the surface: Si(110), with one H on each top Si atom; the site: 1; the bond: to *SiH (a chain bond); the atom's end groups: X; the atom's bonds to the solid: 3; the atom that the radical attacks: the reacting one)", "what_changes": "the halogen X", "here": "Br"}], "method": "The structures were to be converged with r²SCAN+rVV10 on a slab, in the DFT code, after any search for them with a learned potential.", "no_result": "The search with the potential found no path. Nor did the potential find a product that holds together.", "run_times": ["r²SCAN+rVV10 relaxation, with the learned potential PET-MAD choosing the steps, 7 runs (84 to 85 atoms): 37 to 2,271 s each on 16 vCPUs (AMD EPYC, Intel Xeon).", "r²SCAN+rVV10 single point, with a search for lower electronic states, 7 runs (84 to 85 atoms): 54 to 223 s each on 16 vCPUs (AMD EPYC, Intel Xeon, Intel Xeon 6975P-C).", "search for the step's paths with the learned potential PET-MAD and D3(BJ), 2 runs (85 atoms): 250 to 1,612 s each on 16 vCPUs (AMD EPYC, Intel Xeon).", "starts for a second search with the learned potential PET-MAD and D3(BJ), 2 runs (85 atoms): 103 to 187 s each on 8 vCPUs (Intel Xeon).", "searches for saddles and their ends with a learned potential, and not DFT, 2 runs (85 atoms): 107 to 236 s each on one shared H100.", "search for the lowest product with the learned potential PET-MAD and D3(BJ), 2 runs (85 atoms): 118 to 219 s each on 16 vCPUs (AMD EPYC, Intel Xeon).", "r²SCAN+rVV10 relaxation of a molecule in the DFT code, with the learned potential PET-MAD choosing the steps (1 atoms): 67 s on 8 vCPUs (AMD EPYC).", "r²SCAN+rVV10 single point of a molecule in the DFT code, with a search for lower electronic states (1 atoms): 63 s on 8 vCPUs (AMD EPYC).", "r²SCAN+rVV10 search for saddles and their ends in the DFT code, with the learned potential PET-MAD choosing the steps (85 atoms): 9,060 s on 16 vCPUs (AMD EPYC).", "rev-vdW-DF2 single point of a molecule in the DFT code, with a search for lower electronic states (1 atoms): 55 s on 8 vCPUs (AMD EPYC).", "RPBE single point of a molecule in the DFT code, with a search for lower electronic states (1 atoms): 26 s on 8 vCPUs (AMD EPYC).", "HSE06-D3(BJ) single point of a molecule in the DFT code, with a search for lower electronic states (1 atoms): 24 s on 8 vCPUs (AMD EPYC).", "rev-vdW-DF2 single point, with a search for lower electronic states, 2 runs (84 to 85 atoms): 84 to 153 s each on 16 vCPUs (Intel Xeon).", "RPBE single point, with a search for lower electronic states, 2 runs (84 to 85 atoms): 54 to 129 s each on 16 vCPUs (Intel Xeon).", "HSE06-D3(BJ) single point, with a search for lower electronic states, 2 runs (84 to 85 atoms): 18 to 19 s each on one H100.", "r²SCAN+rVV10 force constants by finite differences in the DFT code, 2 runs (84 to 85 atoms): 330 to 980 s each on 16 vCPUs (AMD EPYC, Intel Xeon).", "r²SCAN+rVV10 force constants by finite differences in the DFT code (1 atoms): 67 s on 8 vCPUs (AMD EPYC).", "search for open lines to the bond with the learned potential PET-MAD and D3(BJ) (85 atoms): 527 s on 16 vCPUs (AMD EPYC).", "r²SCAN+rVV10 search for a direct attack in the DFT code, with the learned potential PET-MAD choosing the steps, 3 runs (85 atoms): 973 to 1,489 s each on 16 vCPUs (Intel Xeon)."]}